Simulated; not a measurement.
{"formula": "GaGeCl", "space_group": "Cmcm", "property": "band gap", "method": {"name": "HSE06, without phonons or spin–orbit coupling, but for the values that name the coupling", "program": "dft", "known_error": "In our tests on 31 oxides and halides of Zn, Cd, Ga, In, Ge, Sn or Sb, HSE06's gap was nearly always narrower than the measured one, by 0.55 eV on average."}, "notes": ["Coordinates of k are in the reciprocal axes of the conventional cell."], "structure": {"cell": {"a": 4.261, "b": 17.844, "c": 3.805}, "sites": [["Ga", "4c", 0, 0.107, 0.25], ["Ge", "4c", 0, 0.542, 0.25], ["Cl", "4c", 0, 0.8106, 0.25]], "relaxed_in": "r²SCAN+rVV10", "starting_structure": "a guess, made by putting other elements into another crystal's structure, and relaxing or resizing it with learned potentials"}, "values": {"band_gap_eV": 1.05, "gap_type": "direct", "valence_top_at": "zone-boundary point k = (0, 1, 0)", "conduction_bottom_at": "zone-boundary point k = (0, 1, 0)", "least_direct_gap_eV": 1.05, "band_gap_with_spin_orbit_eV": 1.05}, "ground_state": {"method": "r²SCAN+rVV10", "program": "dft", "energy_above_hull_meV_per_atom": 16, "band_gap_eV": 0.63, "magnetic_order": "none"}, "notes_on_the_results": {"notes": ["Spin–orbit coupling doesn't change the gap in r²SCAN on this structure, and so is taken not to change HSE06's."]}, "run_times": {"this_property": ["HSE06 single point with band energies (6 atoms, 100 k-points, bands at 2 k-points): 8 s on 16 vCPUs (AMD EPYC).", "r²SCAN single point, 2 runs (6 atoms): 7 s (64 k-points) and 13 s (270 k-points) on 4 vCPUs (Intel Xeon).", "r²SCAN single point with band energies, 2 runs (6 atoms, 168 k-points): 8 s (bands at 4 k-points) and 22 s (bands at 153 k-points) on 4 vCPUs (Intel Xeon).", "r²SCAN+SOC single point with band energies (6 atoms, 100 k-points, with a search for the band edges over many further k-points): 12 s on 16 vCPUs (Intel Xeon).", "Together these used 8.7 vCPU-minutes.", "Of these, the runs added for a study of the band edges with spin–orbit coupling (methods run: r²SCAN, r²SCAN+SOC) used 6.5 vCPU-minutes.", "A calculation may also rest on runs that weren't added for it."]}}